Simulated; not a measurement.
{"material": "P-3m1 Ta₂C(0001) on I4/m Ba₂CaWO₆(101)", "family": "metals on semiconductors and insulators", "design": {"substrate": "Ba2CaWO6", "film": "Ta2C", "fit": 1}, "method": "One abrupt interface between two stoichiometric slabs in vacuum, at 0 K, with the film strained to the substrate. Indices are on the axes of each space group's standard setting. Each crystal was relaxed beforehand in r²SCAN+rVV10 in VASP. The learned potential PET-MAD ranked its faces and endings, and with D3 chose the arrangement, and but for magnetic metals and some other magnets set the film's thinning and inner displacements and each slab's far face, which DFT holds as they are. r²SCAN+rVV10 in our DFT code (PAW, 480 eV, dipole correction) relaxed up to 6 Å on each side of the interface, and the same atoms of each slab alone, for up to three pairs of endings. The values are those of the pair with the highest work of separation less the cost of its two cuts, which is the potential's less what the bare slabs gain in DFT. Band edges are those of the unstrained bulk crystals in HSE06, plus any spin–orbit shift from r²SCAN in VASP, lined up by the atoms' potentials in each slab's middle, and followed to the interface along any field there.", "check_against_measurements": {"summary": "The barriers were compared with published measurements on 249 pairs, whatever face was measured and with a pair's two barriers related by its measured gap, and were 0.45 eV off for electrons and 0.53 for holes (root mean square), with the largest misses on wide gaps. Their differences between two substrates under one metal beat predicting none, though for electrons only narrowly without the gaps of over 5 eV, but those between two metals on one substrate didn't: they were 0.44 eV off against 0.38, though 70% of those measured at 0.2 eV or more had the right sign. The works were compared with those of 62 pairs, mostly from liquid drops on ceramics or glass and then raised by 28% (the median by which the solid metals' calculated surface energies exceed their liquids' measured surface tensions), and were 0.76 J/m² too high on average, most of all on nitrides, SiC and diamond, and their differences were worse than predicting none (1.04 against 0.54 J/m²). The dipole is unchecked. Where two metals' barriers were calculated to differ by 0.65 eV or more, the measured difference was typically a third of that, so a ranking of metals is the calculation's, and may not hold in real contacts. The 25 electron barriers that were calculated at 0.6 eV or less, with 1.5 eV or more for holes, were 0.5 eV too low on average. About a fifth of the library was added after this comparison: most of its magnets, ordered alloys and semimetals, every crystal of over 24 atoms, and those with Pr, Nd or a noble gas. Eleven electron barriers with those metals, seven of them Cr's, were then 0.77 eV off, or 0.43 without Cr on BN, which was 2.2 eV too low. Three more were stopped unfinished.", "properties": {"electron barrier": {"bar": "missed, with an error in a change of substrate of 0.63 eV, against a bar of 0.40 and 1.31 for predicting no change", "least_change_taken_as_resolved": "0.65 eV"}, "hole barrier": {"bar": "missed, with an error in a change of substrate of 0.80 eV, against a bar of 0.40 and 1.71 for predicting no change", "least_change_taken_as_resolved": "0.8 eV"}}, "failed": {"a barrier's change between two metals on one substrate": "an error of 0.44 eV, against a bar of 0.40 and 0.38 for predicting no change", "work of separation": "an error in a change of 1.04 J/m², against a bar of 0.45 and 0.54 for predicting no change"}}, "known_limit": "Against measurements of liquid metals on crystals with a gap, this method's works of separation did worse than predicting no change. They are those of ideal, clean faces, and can be many times the measured ones, above all on diamond, SiC and nitrides. Our DFT code often warns that a k-mesh, which is shifted off Γ, lacks the crystal's symmetry. For 107 bulk crystals with that warning, the HSE06 gaps were within 0.1 eV of VASP's. Its effect on the slabs is untested.", "warnings": ["Nothing tests how far the two crystals would react in time, or whether this interface could be grown. Other faces, endings or oxygen contents can give very different values."], "caution": "Some of these results are doubtful; see the notes after them.", "substrate": {"formula": "Ba2CaWO6", "space_group": "I4/m", "lattice_lengths_A": [5.925, 5.925, 8.382], "face": "(101)", "cells_in_the_ending": 2, "outer_planes_before_relaxing": "Ca, Ba₂O₆ at 1.3 Å, W₂ at 2.4 Å", "on_the_relaxed_bare_face": "each element's outermost atom lies at a depth of 0.0 Å for Ca, 0.9 Å for O, 1.2 Å for Ba and 2.1 Å for W", "hse06_gap_eV": 4.25, "r2scan_rvv10_gap_without_spin_orbit_coupling_eV": 3.27, "spin_orbit_coupling_included": true, "bare_ionisation_energy_eV": 4.25, "bare_electron_affinity_eV": 0.0}, "film": {"formula": "Ta2C", "space_group": "P-3m1", "lattice_lengths_A": [3.103, 3.103, 4.935], "face": "(0001)", "cells_in_the_ending": 1, "outer_planes_before_relaxing": "Ta, C at 1.3 Å, Ta at 2.5 Å", "on_the_relaxed_bare_face": "each element's outermost atom lies at a depth of 0.0 Å for Ta and 1.3 Å for C", "note": "The lattice lengths are the unstrained crystal's, and the bare levels the strained film's.", "bare_work_function_eV": 5.13}, "fit": "8 cells of Ta₂C(0001) on 2 of Ba₂CaWO₆(101), with [11-20] along [1-1-1], in 60.8 Å² and 152 atoms; the film is strained by −4.5% and −4.5% in the plane and +3.3% along its normal", "values": {"electron_barrier_eV": 0.21, "hole_barrier_eV": 4.03, "work_of_separation_J_per_m2": 1.24, "shortest_distance_across_A": 2.11, "interface_dipole_eV": 4.91}, "standard_errors": {"electron_barrier_eV": 0.2, "hole_barrier_eV": 0.2, "interface_dipole_eV": 0.2}, "definitions": {"electron_barrier_eV": "The substrate's conduction edge less the Fermi level.", "hole_barrier_eV": "The Fermi level less the substrate's valence edge.", "work_of_separation_J_per_m2": "The energy to part the interface into two relaxed slabs, with the film still strained.", "shortest_distance_across_A": "The shortest distance between an atom of the substrate and one of the film.", "interface_dipole_eV": "How far joining raises the film's levels against the substrate's, from where a common vacuum level puts them.", "standard_errors": "Rough allowances for tied endings, a field in a slab, charge in r²SCAN's bands or a semimetal's gap on the k-mesh. They aren't statistical, and leave out the method's own error."}, "search": ["the learned potential PET-MAD, with D3's dispersion, relaxed 32 placings, and has a work of separation of 1.02 J/m² for this one", "Ba₂CaWO₆(101) is made neutral by a partly filled outer plane, and ends, before relaxing and in 2 cells of its face, in Ca, Ba₂O₆ at 1.3 Å, W₂ at 2.4 Å", "Ta₂C ends, before relaxing and in one cell of its face, in Ta, C at 1.3 Å, Ta at 2.5 Å"], "other_endings": [], "bonding": "shortest distance across 2.11 Å (Ta–O, the film's atom first); contacts within 1.17 times their covalent radii and 0.7 Å of both atoms' shortest: Ta–O 9.9 per nm² at 2.11–2.27 Å, Ta–Ba 3.3 per nm² at 2.77 Å", "structure": {"cell_A": [[2.962, 5.132, 0.0], [-8.887, 5.132, 0.0], [0.0, 0.0, 48.0]], "symbols": "Ca Ba Ba O O O O O O W W O O O O O O Ba Ba Ca Ca Ba Ba O O O O O O W W O O O O O O Ba Ba Ca Ca Ba Ba O O O O O O W W O O O O O O Ba Ba Ca Ca Ba Ba O O O O O O W W O O O O O O Ba Ba Ca Ta C Ta Ta C Ta Ta C Ta Ta C Ta Ta C Ta Ta C Ta Ta C Ta Ta C Ta Ta C Ta Ta C Ta Ta C Ta Ta C Ta Ta C Ta Ta C Ta Ta C Ta Ta C Ta Ta C Ta Ta C Ta Ta C Ta Ta C Ta Ta C Ta Ta C Ta Ta C Ta Ta C Ta", "substrate_atoms": 80, "positions_from_the_learned_potential_A": [[-2.92, 1.75, 6.74], [-3.12, 5.25, 8.01], [-8.71, 5.05, 7.9], [-1.65, 7.59, 7.79], [1.18, 2.42, 7.83], [0.35, 5.07, 7.78], [-5.77, 4.98, 7.9], [-4.4, 7.85, 7.96], [-1.5, 3.02, 7.67], [-5.93, 3.43, 8.89], [0.03, 3.43, 8.83], [-4.45, 4.07, 10.03], [1.44, 4.05, 9.99], [-3.02, 6.99, 10.08], [-0.24, 1.87, 9.95], [-7.19, 4.33, 10.08], [-1.27, 4.37, 9.98], [-0.03, 6.85, 10.22], [-5.9, 6.84, 10.06], [-2.95, 5.13, 11.37], [-0.01, 0.01, 11.35], [-5.92, 3.43, 12.56], [0.0, 3.43, 12.56], [-4.61, 6.04, 12.63], [1.32, 6.04, 12.63], [-2.96, 3.28, 12.66], [-5.92, 8.42, 12.66], [-7.32, 6.09, 12.69], [-1.4, 6.09, 12.69], [-5.92, 6.85, 13.77], [-2.96, 1.71, 13.77], [-4.53, 7.61, 14.84], [-1.57, 2.48, 14.84], [-5.92, 5.28, 14.88], [0.0, 5.28, 14.88], [-7.24, 7.65, 14.91], [-4.28, 2.52, 14.91], [-2.96, 5.14, 14.98], [0.0, 0.0, 14.98], [-5.92, 3.42, 16.19], [0.0, 3.42, 16.19], [-5.92, 6.85, 17.4], [-2.96, 1.71, 17.4], [-4.61, 9.46, 17.46], [-1.64, 4.33, 17.46], [-2.96, 6.7, 17.5], [0.0, 1.57, 17.5], [1.57, 4.37, 17.53], [-4.36, 4.37, 17.53], [0.0, 0.0, 18.6], [-2.96, 5.13, 18.6], [-7.49, 5.9, 19.68], [-1.57, 5.9, 19.68], [-5.92, 8.7, 19.71], [-2.96, 3.57, 19.71], [-1.32, 0.81, 19.74], [-4.28, 5.94, 19.74], [-5.92, 3.42, 19.81], [0.0, 3.42, 19.81], [-5.92, 6.85, 21.05], [-2.96, 1.72, 21.02], [-8.89, 5.13, 22.37], [-2.94, 5.13, 22.19], [1.3, 2.55, 22.32], [-1.7, 7.65, 22.3], [-5.72, 5.02, 22.4], [0.09, 4.99, 22.3], [-1.44, 2.77, 22.31], [-4.38, 7.98, 22.28], [0.01, 3.41, 23.5], [-3.0, 8.57, 23.5], [1.4, 4.13, 24.5], [-4.43, 3.89, 24.58], [-0.14, 1.85, 24.47], [-3.27, 6.89, 24.44], [-1.34, 4.36, 24.51], [-7.17, 4.36, 24.52], [-6.1, 6.95, 24.61], [0.13, 6.76, 24.39], [-3.01, 5.12, 25.63], [-7.36, 7.51, 41.26], [-7.36, 5.8, 39.95], [0.04, 1.53, 38.63], [-7.36, 7.51, 36.16], [-7.36, 5.8, 34.85], [0.04, 1.52, 33.55], [-7.37, 7.51, 31.07], [-7.37, 5.8, 29.77], [0.05, 1.53, 28.46], [-1.44, 2.38, 41.26], [1.53, 5.8, 39.95], [0.04, 6.66, 38.63], [-1.44, 2.38, 36.16], [1.52, 5.8, 34.85], [0.04, 6.65, 33.55], [-1.43, 2.38, 31.08], [1.53, 5.8, 29.76], [0.04, 6.66, 28.49], [-5.88, 10.08, 41.26], [-5.88, 8.37, 39.95], [1.52, 4.09, 38.63], [-5.88, 10.07, 36.16], [-5.88, 8.36, 34.85], [1.52, 4.09, 33.55], [-5.88, 10.08, 31.07], [-5.88, 8.37, 29.77], [1.53, 4.09, 28.46], [0.05, 4.95, 41.26], [0.04, 3.24, 39.95], [-1.44, 4.09, 38.63], [0.04, 4.94, 36.16], [0.04, 3.23, 34.85], [-1.44, 4.09, 33.55], [0.05, 4.94, 31.08], [0.05, 3.23, 29.77], [-1.44, 4.09, 28.5], [-2.92, 4.95, 41.26], [-2.92, 3.24, 39.95], [-4.4, 4.09, 38.63], [-2.92, 4.94, 36.16], [-2.92, 3.23, 34.85], [-4.4, 4.09, 33.55], [-2.92, 4.94, 31.11], [-2.92, 3.24, 29.79], [-4.41, 4.08, 28.5], [-5.88, 4.95, 41.26], [-2.92, 8.37, 39.95], [-4.4, 9.23, 38.63], [-5.88, 4.94, 36.16], [-2.92, 8.36, 34.85], [-4.4, 9.22, 33.55], [-5.89, 4.94, 31.09], [-2.93, 8.37, 29.8], [-4.41, 9.22, 28.46], [-1.44, 7.51, 41.26], [-1.44, 5.8, 39.95], [-2.92, 6.66, 38.63], [-1.44, 7.51, 36.16], [-1.44, 5.8, 34.85], [-2.92, 6.65, 33.55], [-1.44, 7.51, 31.1], [-1.44, 5.8, 29.79], [-2.93, 6.66, 28.53], [-4.4, 7.51, 41.26], [-4.4, 5.8, 39.95], [-5.88, 6.66, 38.63], [-4.4, 7.51, 36.16], [-4.4, 5.8, 34.85], [-5.88, 6.65, 33.55], [-4.41, 7.51, 31.09], [-4.4, 5.79, 29.79], [-5.88, 6.65, 28.5]], "relaxed_positions_A": [[-2.92, 1.75, 6.74], [-3.12, 5.25, 8.01], [-8.71, 5.05, 7.9], [-1.65, 7.59, 7.79], [1.18, 2.42, 7.83], [0.35, 5.07, 7.78], [-5.77, 4.98, 7.9], [-4.4, 7.85, 7.96], [-1.5, 3.02, 7.67], [-5.93, 3.43, 8.89], [0.03, 3.43, 8.83], [-4.45, 4.07, 10.03], [1.44, 4.05, 9.99], [-3.02, 6.99, 10.08], [-0.24, 1.87, 9.95], [-7.19, 4.33, 10.08], [-1.27, 4.37, 9.98], [-0.03, 6.85, 10.22], [-5.9, 6.84, 10.06], [-2.95, 5.13, 11.37], [-0.01, 0.01, 11.35], [-5.92, 3.43, 12.56], [0.0, 3.43, 12.56], [-4.61, 6.04, 12.63], [1.32, 6.04, 12.63], [-2.96, 3.28, 12.66], [-5.92, 8.42, 12.66], [-7.32, 6.09, 12.69], [-1.4, 6.09, 12.69], [-5.92, 6.85, 13.77], [-2.96, 1.71, 13.77], [-4.53, 7.61, 14.84], [-1.57, 2.48, 14.84], [-5.92, 5.28, 14.88], [0.0, 5.28, 14.88], [-7.24, 7.65, 14.91], [-4.28, 2.52, 14.91], [-2.96, 5.14, 14.98], [0.0, 0.0, 14.98], [-5.92, 3.42, 16.19], [0.0, 3.42, 16.19], [-5.92, 6.85, 17.4], [-2.96, 1.71, 17.4], [-4.61, 9.46, 17.46], [-1.64, 4.33, 17.46], [-2.96, 6.7, 17.5], [0.0, 1.57, 17.5], [1.57, 4.37, 17.53], [-4.36, 4.37, 17.53], [0.0, 0.0, 18.6], [-2.96, 5.13, 18.6], [-7.49, 5.9, 19.68], [-1.57, 5.9, 19.68], [-5.92, 8.7, 19.71], [-2.96, 3.57, 19.71], [-1.32, 0.81, 19.74], [-4.28, 5.94, 19.74], [-5.92, 3.42, 19.81], [0.0, 3.42, 19.81], [-5.97, 6.83, 21.04], [-2.9, 1.7, 21.1], [-8.86, 5.03, 22.5], [-2.96, 5.25, 21.81], [1.28, 2.47, 22.4], [-1.64, 7.64, 22.45], [-5.83, 4.92, 22.42], [0.11, 4.93, 22.43], [-1.51, 2.79, 22.54], [-4.38, 7.75, 22.39], [0.05, 3.32, 23.61], [-3.01, 8.47, 23.58], [1.45, 4.04, 24.79], [-4.84, 3.99, 24.96], [0.02, 1.74, 24.78], [-3.07, 6.92, 24.77], [-1.06, 4.04, 25.0], [-7.36, 4.1, 24.78], [-5.99, 6.77, 24.44], [0.14, 6.56, 24.46], [-2.96, 4.81, 24.62], [-7.39, 7.57, 39.83], [-7.4, 5.86, 38.52], [0.01, 1.58, 37.2], [-7.4, 7.56, 34.73], [-7.4, 5.85, 33.42], [0.01, 1.57, 32.12], [-7.42, 7.57, 29.62], [-7.44, 5.84, 28.34], [0.01, 1.56, 26.93], [-1.47, 2.43, 39.83], [1.49, 5.86, 38.52], [0.01, 6.71, 37.2], [-1.47, 2.43, 34.73], [1.49, 5.85, 33.42], [0.01, 6.71, 32.12], [-1.46, 2.43, 29.63], [1.51, 5.85, 28.35], [-0.01, 6.73, 27.22], [-5.91, 10.13, 39.83], [-5.91, 8.42, 38.52], [1.49, 4.15, 37.2], [-5.92, 10.13, 34.73], [-5.92, 8.42, 33.42], [1.49, 4.14, 32.12], [-5.92, 10.13, 29.62], [-5.93, 8.45, 28.34], [1.52, 4.15, 26.94], [0.01, 5.0, 39.83], [0.01, 3.29, 38.52], [-1.47, 4.15, 37.2], [0.01, 5.0, 34.73], [0.01, 3.29, 33.42], [-1.47, 4.14, 32.12], [0.01, 4.99, 29.63], [0.03, 3.28, 28.3], [-1.47, 4.15, 27.08], [-2.95, 5.0, 39.83], [-2.95, 3.29, 38.52], [-4.43, 4.15, 37.2], [-2.96, 5.0, 34.73], [-2.96, 3.29, 33.42], [-4.44, 4.14, 32.12], [-2.96, 5.0, 29.68], [-2.96, 3.32, 28.41], [-4.48, 4.14, 27.07], [-5.91, 5.0, 39.83], [-2.95, 8.42, 38.52], [-4.43, 9.28, 37.2], [-5.92, 5.0, 34.73], [-2.96, 8.42, 33.42], [-4.44, 9.27, 32.12], [-5.94, 4.99, 29.63], [-2.98, 8.42, 28.33], [-4.46, 9.28, 26.88], [-1.47, 7.57, 39.83], [-1.47, 5.86, 38.52], [-2.95, 6.71, 37.2], [-1.47, 7.56, 34.73], [-1.47, 5.85, 33.42], [-2.96, 6.71, 32.12], [-1.49, 7.57, 29.66], [-1.5, 5.85, 28.4], [-2.99, 6.72, 27.03], [-4.43, 7.57, 39.83], [-4.43, 5.86, 38.52], [-5.92, 6.71, 37.2], [-4.44, 7.56, 34.73], [-4.44, 5.85, 33.42], [-5.92, 6.71, 32.12], [-4.45, 7.58, 29.63], [-4.42, 5.84, 28.4], [-5.92, 6.7, 27.21]], "largest_force_eV_per_A": 0.048}, "notes_on_the_results": {"warnings": ["Ba₂CaWO₆'s bare levels, and so the dipole, are those of its partly filled plane, and may be far from a real surface's. So may the line-up, where the crystals hardly bond.", "The Fermi level has reached r²SCAN's own conduction band, whose carriers hold it back, so the barriers are less sure. The edges are read just behind the relaxed atoms.", "The joined cell has rearranged, moving an atom of Ca in Ba₂CaWO₆ by 1.3 Å, and another search could end elsewhere."]}, "run_times": ["structure search with the learned potential PET-MAD and D3 (152 atoms): 311 s on 16 vCPUs (AMD EPYC).", "r²SCAN+rVV10 potentials and edges of a bulk crystal in our DFT code (10 atoms): 16 s on 16 vCPUs (Intel Xeon).", "HSE06 band edges of a bulk crystal in our DFT code (10 atoms): 11 s on 16 vCPUs (AMD EPYC).", "r²SCAN+rVV10 relaxation of a slab in our DFT code, 2 runs (152 atoms): 1,366 to 3,264 s each on 16 vCPUs (AMD EPYC).", "r²SCAN+rVV10 single point of a slab in our DFT code (152 atoms): 1,391 s on 60 vCPUs (AMD EPYC).", "r²SCAN+rVV10 relaxation of a slab in our DFT code, 2 runs (72 to 80 atoms): 64 to 110 s each on 16 vCPUs (AMD EPYC).", "r²SCAN+rVV10 single point of a slab in our DFT code, 2 runs (72 to 80 atoms): 108 to 123 s each on 16 vCPUs (AMD EPYC)."]}